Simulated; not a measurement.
{"material": "Pbam Bi₂Al₄O₉(100) on P-4m2 AlInP₂(112) [zincblende (110)]", "family": "junctions of semiconductors and insulators", "design": {"substrate": "AlInP2", "film": "Bi2Al4O9", "fit": 1}, "method": "One abrupt interface between two stoichiometric slabs in vacuum, at 0 K, with the film strained to the substrate. Indices are on the axes of each space group's standard setting. Each crystal was relaxed beforehand in r²SCAN+rVV10 in VASP. The learned potential PET-MAD ranked its faces and endings, and with D3 chose the arrangement, and but for magnetic metals and some other magnets set the film's thinning and inner displacements and each slab's far face, which DFT holds as they are. r²SCAN+rVV10 in our DFT code (PAW, 480 eV, dipole correction) relaxed up to 6 Å on each side of the interface, and the same atoms of each slab alone, for up to three pairs of endings. The values are those of the pair with the highest work of separation less the cost of its two cuts, which is the potential's less what the bare slabs gain in DFT. Band edges are those of the unstrained bulk crystals in HSE06, plus any spin–orbit shift from r²SCAN in VASP, lined up by the atoms' potentials in each slab's middle, and followed to the interface along any field there.", "check_against_measurements": {"summary": "The valence offsets were compared with published measurements on 103 pairs, whatever face was measured, and the conduction offsets on 40, many of them derived from measured gaps. They were 0.91 and 0.93 eV off (root mean square). Half of the valence offsets were within 0.38 eV, but 19 missed by over 1 eV, and the worst by 3.9 eV. Sorted afterwards, those with a face that is said to be made neutral by a partly filled plane, or with a warning of a field, did no better than predicting no change, and those with a gap of over 6 eV were about 1.2 eV off. The work and the dipole are unchecked. About a fifth of the library was added after this comparison: most of its magnets, ordered alloys and semimetals, every crystal of over 24 atoms, and those with Pr, Nd or a noble gas.", "properties": {"valence offset": {"bar": "missed, with a mean error in a change of 0.92 eV, against a bar of 0.35 and 1.76 for predicting no change", "least_change_taken_as_resolved": "0.95 eV"}, "conduction offset": {"bar": "missed, with a mean error in a change of 0.70 eV, against a bar of 0.35 and 1.42 for predicting no change", "least_change_taken_as_resolved": "0.95 eV"}}}, "warnings": ["AlInP₂ is a small ordered cell, which stands for a crystal whose mixed atoms are usually disordered. Its gap and band edges may differ from a random one's by a few tenths of an eV.", "Only those faces of Bi₂Al₄O₉ that have small cells were tried, so it may have one of lower energy.", "Nothing tests how far the two crystals would react in time, or whether this interface could be grown. Other faces, endings or oxygen contents can give very different values."], "caution": "Some of these results are doubtful; see the notes after them.", "substrate": {"formula": "AlInP2", "space_group": "P-4m2", "lattice_lengths_A": [4.0, 4.0, 5.688], "face": "(112)", "cells_in_the_ending": 1, "outer_planes_before_relaxing": "AlInP₂, AlInP₂ at 2.1 Å", "on_the_relaxed_bare_face": "each element's outermost atom lies at a depth of 0.0 Å for P, 0.7 Å for In and 0.7 Å for Al", "hse06_gap_eV": 2.19, "r2scan_rvv10_gap_without_spin_orbit_coupling_eV": 1.84, "spin_orbit_coupling_included": true, "bare_ionisation_energy_eV": 5.84, "bare_electron_affinity_eV": 3.65}, "film": {"formula": "Bi2Al4O9", "space_group": "Pbam", "lattice_lengths_A": [7.695, 8.102, 5.677], "face": "(100)", "cells_in_the_ending": 1, "outer_planes_before_relaxing": "Bi, AlO₄ at 1.5 Å, Al₂O at 2.6 Å", "on_the_relaxed_bare_face": "each element's outermost atom lies at a depth of 0.0 Å for Bi, 1.2 Å for O and 2.1 Å for Al", "note": "The lattice lengths are the unstrained crystal's, and the bare levels the strained film's.", "hse06_gap_eV": 3.86, "r2scan_rvv10_gap_without_spin_orbit_coupling_eV": 3.17, "spin_orbit_coupling_included": true, "bare_ionisation_energy_eV": 5.74, "bare_electron_affinity_eV": 1.88}, "fit": "1 cell of Bi₂Al₄O₉(100) on 1 of AlInP₂(112), with [001] along [1-10], in 45.4 Å² and 111 atoms; the film is strained by −0.4% and −1.0% in the plane and +0.8% along its normal", "values": {"valence_offset_eV": -2.38, "conduction_offset_eV": -0.71, "work_of_separation_J_per_m2": 0.87, "shortest_distance_across_A": 1.78, "interface_dipole_eV": -2.48, "alignment": "staggered (type II), with the lower conduction edge in Bi₂Al₄O₉ and the higher valence edge in AlInP₂"}, "standard_errors": {}, "definitions": {"valence_offset_eV": "The film's valence edge less the substrate's.", "conduction_offset_eV": "The film's conduction edge less the substrate's.", "work_of_separation_J_per_m2": "The energy to part the interface into two relaxed slabs, with the film still strained.", "shortest_distance_across_A": "The shortest distance between an atom of the substrate and one of the film.", "interface_dipole_eV": "How far joining raises the film's levels against the substrate's, from where a common vacuum level puts them."}, "search": ["the learned potential PET-MAD, with D3's dispersion, relaxed 32 placings, and has a work of separation of 0.92 J/m² for this one", "AlInP₂ ends, before relaxing and in one cell of its face, in AlInP₂, AlInP₂ at 2.1 Å", "Bi₂Al₄O₉ ends, before relaxing and in one cell of its face, in Bi, AlO₄ at 1.5 Å, Al₂O at 2.6 Å", "AlInP₂'s indices are on its ordered cell's axes, and its (112) is the (110) face of its parent zincblende"], "other_endings": [], "bonding": "shortest distance across 1.78 Å (O–Al, the film's atom first); contacts within 1.17 times their covalent radii and 0.7 Å of both atoms' shortest: O–Al 4.4 per nm² at 1.78–1.87 Å, Bi–P 2.2 per nm² at 2.75 Å, Bi–In 2.2 per nm² at 3.26 Å", "structure": {"cell_A": [[5.656, 0.0, 0.0], [0.0, 8.022, 0.0], [0.0, 0.0, 51.2]], "symbols": "P In Al P P In Al P P In Al P P In Al P P In Al P P In Al P P In Al P P In Al P P In Al P Bi Al O O O O Al Al O O O O O Al Bi Bi Al O O O O Al Al O O O O O Al Bi Bi Al O O O O Al Al O O O O O Al Bi Bi Al O O O O Al Al O O O O O Al Bi Bi Al O O O O Al Al O O O O O Al Bi", "substrate_atoms": 36, "positions_from_the_learned_potential_A": [[4.18, 5.84, 6.61], [5.26, 7.99, 7.29], [5.23, 3.91, 7.33], [3.98, 2.04, 6.77], [1.39, 3.85, 8.81], [2.83, 5.94, 8.78], [2.82, 1.95, 8.83], [1.42, 0.02, 9.0], [4.22, 1.86, 10.79], [5.63, 3.96, 10.93], [5.64, 7.96, 10.92], [4.2, 6.05, 10.96], [1.41, 7.88, 12.81], [2.83, 1.95, 12.9], [2.83, 5.96, 12.9], [1.41, 4.05, 12.99], [4.24, 5.88, 14.81], [5.66, 7.98, 14.9], [-0.0, 3.97, 14.9], [4.24, 2.05, 14.99], [1.41, 3.89, 16.82], [2.83, 5.98, 16.91], [2.83, 1.97, 16.91], [1.41, 0.06, 17.0], [4.31, 1.9, 18.72], [0.05, 4.03, 18.99], [5.64, 7.95, 18.9], [4.19, 6.08, 19.07], [1.43, 7.93, 20.8], [2.78, 2.17, 20.66], [2.76, 5.89, 21.05], [1.26, 4.08, 21.19], [3.74, 6.07, 23.23], [5.17, 7.87, 22.44], [4.89, 4.14, 24.02], [4.15, 2.18, 22.79], [1.4, 4.11, 44.59], [4.22, 5.31, 42.49], [1.39, 2.46, 43.37], [4.22, 2.41, 43.16], [2.76, 4.84, 43.26], [0.03, 4.84, 43.27], [5.62, 2.81, 42.21], [2.82, 2.8, 42.2], [4.22, 6.88, 41.85], [5.61, 1.4, 41.04], [2.83, 1.39, 41.04], [4.23, 4.01, 41.16], [1.39, 3.56, 41.14], [4.22, 0.31, 40.91], [1.39, 5.77, 40.81], [1.39, 1.77, 39.52], [4.22, 4.38, 39.39], [1.39, 7.64, 39.32], [4.22, 7.8, 39.24], [5.65, 5.41, 39.21], [2.79, 5.41, 39.21], [2.87, 7.09, 38.23], [5.58, 7.09, 38.23], [4.22, 3.08, 38.22], [2.81, 0.72, 37.24], [5.64, 0.72, 37.24], [4.22, 6.38, 37.17], [1.4, 6.52, 37.13], [4.22, 1.78, 37.06], [1.4, 4.39, 36.93], [1.4, 0.38, 35.65], [4.22, 5.79, 35.51], [1.4, 2.51, 35.45], [4.22, 2.36, 35.41], [2.81, 4.73, 35.34], [5.64, 4.73, 35.34], [5.58, 3.08, 34.35], [2.87, 3.08, 34.35], [4.22, 7.09, 34.35], [5.64, 1.42, 33.36], [2.81, 1.42, 33.36], [4.22, 3.79, 33.29], [1.39, 3.64, 33.25], [4.22, 0.36, 33.19], [1.39, 5.78, 33.05], [1.39, 1.76, 31.77], [4.22, 4.37, 31.63], [1.39, 7.65, 31.57], [4.22, 7.8, 31.53], [5.64, 5.43, 31.46], [2.81, 5.43, 31.46], [2.87, 7.09, 30.47], [5.58, 7.09, 30.47], [4.22, 3.08, 30.47], [2.79, 0.73, 29.47], [5.65, 0.72, 29.47], [4.23, 6.36, 29.45], [1.39, 6.53, 29.36], [4.23, 1.75, 29.37], [1.31, 4.39, 29.18], [1.39, 0.34, 27.86], [4.2, 5.8, 27.8], [1.38, 2.63, 27.56], [4.23, 2.18, 27.61], [2.82, 4.7, 27.69], [5.59, 4.72, 27.56], [5.64, 3.16, 26.47], [2.92, 3.16, 26.73], [4.09, 7.23, 26.85], [0.04, 1.4, 25.68], [2.74, 1.54, 25.72], [4.12, 3.81, 25.59], [0.86, 3.71, 24.81], [4.21, 0.77, 26.25], [1.62, 1.84, 23.92]], "relaxed_positions_A": [[4.18, 5.84, 6.61], [5.26, 7.99, 7.29], [5.23, 3.91, 7.33], [3.98, 2.04, 6.77], [1.39, 3.85, 8.81], [2.83, 5.94, 8.78], [2.82, 1.95, 8.83], [1.42, 0.02, 9.0], [4.22, 1.86, 10.79], [5.63, 3.96, 10.93], [5.64, 7.96, 10.92], [4.2, 6.05, 10.96], [1.41, 7.88, 12.81], [2.83, 1.95, 12.9], [2.83, 5.96, 12.9], [1.41, 4.05, 12.99], [4.24, 5.88, 14.81], [5.66, 7.98, 14.9], [0.0, 3.97, 14.9], [4.24, 2.05, 14.99], [1.41, 3.89, 16.82], [2.83, 5.98, 16.91], [2.83, 1.97, 16.91], [1.41, 0.06, 17.0], [4.31, 1.89, 18.73], [0.04, 4.03, 18.99], [5.65, 7.95, 18.9], [4.19, 6.07, 19.08], [1.43, 7.92, 20.82], [2.77, 2.16, 20.64], [2.77, 5.88, 21.06], [1.26, 4.07, 21.21], [3.74, 6.06, 23.26], [5.17, 7.86, 22.46], [4.93, 4.13, 24.0], [4.16, 2.19, 22.78], [1.4, 4.12, 44.57], [4.23, 5.32, 42.47], [1.4, 2.47, 43.35], [4.22, 2.42, 43.15], [2.76, 4.85, 43.24], [0.03, 4.85, 43.25], [5.62, 2.81, 42.19], [2.83, 2.81, 42.19], [4.23, 6.89, 41.83], [5.61, 1.4, 41.03], [2.83, 1.4, 41.03], [4.23, 4.02, 41.15], [1.4, 3.57, 41.12], [4.23, 0.31, 40.9], [1.4, 5.78, 40.79], [1.4, 1.77, 39.5], [4.23, 4.39, 39.37], [1.4, 7.64, 39.3], [4.23, 7.81, 39.23], [5.66, 5.42, 39.19], [2.8, 5.42, 39.19], [2.87, 7.1, 38.21], [5.58, 7.1, 38.21], [4.23, 3.09, 38.2], [2.81, 0.73, 37.22], [5.64, 0.73, 37.22], [4.23, 6.38, 37.15], [1.4, 6.53, 37.11], [4.23, 1.79, 37.04], [1.4, 4.4, 36.91], [1.4, 0.38, 35.63], [4.23, 5.8, 35.5], [1.4, 2.52, 35.43], [4.23, 2.37, 35.39], [2.81, 4.74, 35.32], [5.64, 4.74, 35.32], [5.58, 3.08, 34.33], [2.87, 3.08, 34.33], [4.23, 7.09, 34.33], [5.64, 1.43, 33.34], [2.81, 1.43, 33.34], [4.23, 3.8, 33.27], [1.4, 3.65, 33.24], [4.23, 0.37, 33.17], [1.4, 5.78, 33.03], [1.4, 1.77, 31.75], [4.23, 4.38, 31.62], [1.4, 7.66, 31.55], [4.23, 7.81, 31.51], [5.64, 5.44, 31.44], [2.81, 5.44, 31.44], [2.87, 7.1, 30.46], [5.58, 7.1, 30.46], [4.23, 3.09, 30.45], [2.79, 0.74, 29.47], [5.66, 0.73, 29.46], [4.24, 6.36, 29.44], [1.39, 6.54, 29.34], [4.23, 1.75, 29.35], [1.32, 4.4, 29.15], [1.39, 0.36, 27.81], [4.2, 5.8, 27.78], [1.4, 2.64, 27.55], [4.23, 2.2, 27.6], [2.82, 4.7, 27.66], [5.6, 4.72, 27.55], [5.65, 3.15, 26.45], [2.92, 3.17, 26.69], [4.09, 7.25, 26.86], [0.06, 1.38, 25.71], [2.74, 1.54, 25.7], [4.15, 3.8, 25.57], [0.89, 3.7, 24.83], [4.22, 0.78, 26.22], [1.66, 1.85, 23.86]], "largest_force_eV_per_A": 0.055}, "notes_on_the_results": {"warnings": ["The joined cell has rearranged, moving an atom of Al in AlInP₂ by 1.3 Å, and another search could end elsewhere.", "The crystals have begun to react or mix, and the values include that. These atoms have lost at least half of their shortest bonds to their own crystal, and are bonded to the other: 1 O of Bi₂Al₄O₉ (from Al to Al)."]}, "run_times": ["structure search with the learned potential PET-MAD and D3 (111 atoms): 487 s on 16 vCPUs (AMD EPYC).", "r²SCAN+rVV10 potentials and edges of a bulk crystal in our DFT code, 2 runs (4 to 30 atoms): 5 to 7 s each on 16 vCPUs (AMD EPYC).", "HSE06 band edges of a bulk crystal in our DFT code (4 atoms): 7 s on 16 vCPUs (AMD EPYC).", "HSE06 band edges of a bulk crystal in our DFT code (30 atoms): 16 s on 60 vCPUs (AMD EPYC).", "r²SCAN+rVV10 relaxation of a slab in our DFT code, 3 runs (36 to 111 atoms): 36 to 291 s each on 16 vCPUs (Intel Xeon).", "r²SCAN+rVV10 single point of a slab in our DFT code, 3 runs (36 to 111 atoms): 31 to 191 s each on 16 vCPUs (AMD EPYC, Intel Xeon)."]}